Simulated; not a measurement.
{"series": "Adsorption of the monoaminosilanes on Si₀.₅Ge₀.₅(100), with OH on each dimer's Si and H on its Ge, on alternate sides of the row", "what_changes": "the amino group", "about": "These values are gathered from the members' own records, and the series may have further members that aren't given here. A pair of members is compared in the methods that have both. The methods disagree on it if two put it in opposite orders, each by more than any stated margin, and it's otherwise too close to tell if one is within that margin. Signs are counted likewise. A percentage is null where the mean size is within the margin. Agreement between methods doesn't show that they're right.", "quantities": [{"quantity": "adsorption energy, in eV", "methods_and_checks": ["Plane-wave PAW DFT, with one adsorbate in a periodic slab's cell. A learned potential proposed the poses, r²SCAN+rVV10 relaxed the best, and the other functionals took its lowest structure, which they relaxed again on metals and left as it was elsewhere, so another form may be lower in them. Each value is for the lowest structure found in which the adsorbate stays whole, counted from the clean slab and the free adsorbate, and is negative for binding. A member that reacted in every start, or in effect in its lowest structure, is missing. Reactions weren't searched for and no barrier was calculated, so a member with no remark on a lower product may be only metastable too. Members can also differ in their cell, as each one's coverage shows, and unlike surfaces in their slab's thickness and in how fully they're ended."], "members": [{"member": "SiH3(NMe2)", "note": "0.8 per nm²; hydrogen-bonded; its class is unchecked against measurements", "r²SCAN+rVV10": -0.69, "rev-vdW-DF2": -0.67, "RPBE-D3": -0.62, "HSE06-D3": -0.75, "ωB97M-V": -0.69}, {"member": "SiH3(NiPr2)", "note": "0.8 per nm²; hydrogen-bonded; its class is unchecked against measurements", "r²SCAN+rVV10": -0.73, "rev-vdW-DF2": -0.68, "RPBE-D3": -0.62, "HSE06-D3": -0.81, "ωB97M-V": -0.79}, {"member": "SiH3(NSi2H6)", "note": "0.8 per nm²; no bond to the surface; its class is unchecked against measurements", "r²SCAN+rVV10": -0.62, "rev-vdW-DF2": -0.57, "RPBE-D3": -0.55, "HSE06-D3": -0.79, "ωB97M-V": -0.74}], "agreement": {"margin": 0.05, "all methods": {"on_each_member's_sign": {"agree": 3, "disagree": 0}, "on_each_pair's_order": {"agree": 0, "disagree": 0, "too_close_to_tell": 3}}, "rev-vdW-DF2 against r²SCAN+rVV10": {"on_each_member's_sign": {"agree": 3, "disagree": 0}, "on_each_pair's_order": {"agree": 2, "disagree": 0, "too_close_to_tell": 1}, "mean_difference": 0.04, "mean_absolute_difference_as_percent_of_the_mean_size": 5.9, "mean_absolute_difference_in_changes_between_members_as_percent_of_their_mean_size": 27.3}, "RPBE-D3 against r²SCAN+rVV10": {"on_each_member's_sign": {"agree": 3, "disagree": 0}, "on_each_pair's_order": {"agree": 2, "disagree": 0, "too_close_to_tell": 1}, "mean_difference": 0.0833, "mean_absolute_difference_as_percent_of_the_mean_size": 12.3, "mean_absolute_difference_in_changes_between_members_as_percent_of_their_mean_size": 36.4}, "HSE06-D3 against r²SCAN+rVV10": {"on_each_member's_sign": {"agree": 3, "disagree": 0}, "on_each_pair's_order": {"agree": 0, "disagree": 0, "too_close_to_tell": 3}, "mean_difference": -0.103, "mean_absolute_difference_as_percent_of_the_mean_size": 15.2, "mean_absolute_difference_in_changes_between_members_as_percent_of_their_mean_size": 100.0}, "ωB97M-V against r²SCAN+rVV10": {"on_each_member's_sign": {"agree": 3, "disagree": 0}, "on_each_pair's_order": {"agree": 0, "disagree": 0, "too_close_to_tell": 3}, "mean_difference": -0.06, "mean_absolute_difference_as_percent_of_the_mean_size": 8.8, "mean_absolute_difference_in_changes_between_members_as_percent_of_their_mean_size": 109.1}}}]}